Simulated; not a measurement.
{"property": "nucleation of a metal on a surface: a small cluster", "metal": "Ta", "atoms": 3, "substrate": "bare GaAs(110)", "series": ["Ta clusters on bare GaAs(110), by the number of atoms", "Clusters of 3 atoms on bare GaAs(110), by the metal", "Clusters of 3 Ta atoms, by the substrate"], "slab": "The slab was cut from the bulk crystal, with 5 atomic layers and a bare, relaxed back. The lowest 2 are held. Its cell has 60 atoms.", "method": "Plane-wave PAW DFT, with a dipole correction, a 2×2 k-mesh shifted off Γ and 0.03 eV of Gaussian smearing, from which the energies are extrapolated to none. r²SCAN+rVV10 (cutoff 450 eV) chose the structures. PBEsol (420 eV) and rev-vdW-DF2 (420 eV) relaxed those again wherever they give a value, with no wider search. All are on r²SCAN+rVV10's lattice. In the DFT code each final energy had a search for lower electronic states with collinear spins, which doesn't try every magnetic order. There is no spin–orbit, zero-point or thermal term, and no vibrations were calculated. The free atom is in each method's lowest state, which needn't be the real atom's.", "search": "The learned potentials PET-MAD-S v1.6.0 and PET-OMat-S v1.0.0 (with D3) and a third one relaxed 530 random, grown and altered starts, and any that split or came within 4.3 Å of its periodic image was dropped. r²SCAN+rVV10 at 450 eV on a 1×1 k-mesh shifted off Γ began to relax 8 of their low structures, and went on with 4, of which 1 had the full settings. A potential also chose some of the relaxations' steps, but every structure here ends on DFT's own forces (at most 0.06 eV/Å, or 0.08 in the other relaxed methods).", "definitions": "On the learned potentials most of this metal's clusters break bonds of this surface, so flat and heaped ones aren't compared. The energies are of the lowest structure that was met by relaxing clusters onto the surface, and include any reaction, so the binding against free atoms is only a lower bound. A positive binding is a gain.", "known_errors": "This method missed our own marks against measurements. In r²SCAN+rVV10, dimers' binding on metals had a median error of 47% (0.09 eV; always guessing the measured median gives 34%), too strong in 6 of 14, with the right sign in 10 of 11 changes over 0.1 eV. Lone atoms' binding, nearly all on metals, had a median error of 26% (0.53 eV; always guessing the measured median gives 15%), too strong in 21 of 26, with the right sign in 48 of 62 changes over 0.1 eV. Whether the flat cluster of six is the lower gave the observed wetting in 50 of 59 pairs, and wrongly said 'wets' in 9 and 'does not wet' in 0, while guessing that metals alone are wetted gets 50. No nitride, silica or passivated face was among these. A search of twice the effort from another seed, on 5 random pairs of this sort, ended over 0.1 eV lower for 3 of 10 structures and as much higher for 1 (by at most 0.6 eV, or 4% of that one's binding against free atoms).", "doubts": ["Some of these results are doubtful; see the notes after them."], "energies_eV": {"binding per atom, against lone adatoms": {"r²SCAN+rVV10": 1.22, "PBEsol": 1.4, "rev-vdW-DF2": 1.19}, "energy per atom over the bulk metal": {"r²SCAN+rVV10": 1.76, "PBEsol": 1.52, "rev-vdW-DF2": 1.56}, "binding per atom, against free atoms": {"r²SCAN+rVV10": 6.54, "PBEsol": 7.41, "rev-vdW-DF2": 6.69}}, "agreement_on_the_sign": {"binding per atom, against lone adatoms": "all 3 methods agree"}, "structures_in_r²SCAN+rVV10": {"surface_cell_ang": [[11.98, 0.0], [0.0, 11.3]], "lowest": {"shape": "planar", "distances_between_neighbours_ang": [2.99, 3.11], "each_atom's_nearest_in_the_slab_ang": ["As 2.52, As 2.56, As 2.57, Ga 2.67, Ga 2.71, As 2.82", "As 2.55, Ga 2.58, Ga 2.61, As 2.61, As 2.62, Ga 2.64", "As 2.50, As 2.53, As 2.58, Ga 2.61, As 2.64"], "heights_over_the_clean_slab's_highest_atom_but_H_ang": [-0.21, -0.17, -0.55], "slab_bonds_parted": {"As–Ga": 5}, "largest_move_of_a_slab_atom_but_H_ang": 2.46, "bader_charge_e": 3.72, "atoms'_Hirshfeld_moments_muB": [0.3, 0.0, 0.4], "moment_of_the_cell_muB": 1.0, "highest_filled_and_lowest_empty_level_on_the_mesh_from_the_vacuum_eV": [-5.04, -4.55], "binding_within_the_cluster_lifted_off_and_frozen_eV": 3.88, "binding_of_that_frozen_cluster_to_the_slab_eV": 15.75, "distance_to_its_periodic_image_ang": 6.8, "atoms_from_its_middle_ang": ["Ta -0.14 -0.47 0.10", "Ta 2.84 -0.78 0.14", "Ta -2.71 1.25 -0.24"], "nearest_slab_atoms_ang": ["As -2.50 -0.92 1.00", "As -0.84 0.81 -1.96", "As -2.13 3.58 0.55", "As 3.30 0.58 -1.97", "As 1.32 1.22 1.36", "Ga 3.81 1.59 0.48", "Ga 1.39 -1.35 -1.95", "As 1.34 -2.48 1.42", "Ga -5.01 2.19 0.55", "As 5.03 -2.20 0.32", "As -4.64 0.54 -1.89", "Ga 2.83 -3.32 -0.58", "Ga -0.12 -3.06 -0.54", "Ga -3.24 -1.50 -1.49", "Ga 0.10 2.63 -0.32", "Ga 5.27 -0.87 -1.84"]}}, "lone_adatom": {"binding_against_the_free_atom_eV": {"r²SCAN+rVV10": 5.32, "PBEsol": 6.01, "rev-vdW-DF2": 5.5}, "in_r²SCAN+rVV10": {"each_atom's_nearest_in_the_slab_ang": ["As 2.44, Ga 2.57, Ga 2.57, As 2.72, As 2.73"], "heights_over_the_clean_slab's_highest_atom_but_H_ang": [-0.37], "largest_move_of_a_slab_atom_but_H_ang": 1.07, "bader_charge_e": 1.21, "atoms'_Hirshfeld_moments_muB": [0.8], "moment_of_the_cell_muB": 1.0, "highest_filled_and_lowest_empty_level_on_the_mesh_from_the_vacuum_eV": [-5.03, -4.05]}}, "free_atom's_unpaired_electrons": {"r²SCAN+rVV10": 3.0, "PBEsol": 3.0, "rev-vdW-DF2": 3.0, "HSE06+D3(BJ)": 3.0}, "bulk_metal_cohesive_energy_eV": {"r²SCAN+rVV10": 8.31, "PBEsol": 8.93, "rev-vdW-DF2": 8.26}, "clean_slab_in_r²SCAN+rVV10": {"band_edges_from_the_vacuum_on_a_2x2_mesh_through_Gamma_eV": [-5.17, -4.16]}, "other_runs": "Those of the lone adatom, the clean slab and the other references are in this pair's record of two atoms, and each smaller cluster's in its own.", "notes_on_the_results": {"doubts": ["Under the lowest cluster of 2, a slab atom over 4.5 Å away moved by 0.4 Å, so its energy may include a change of the surface itself.", "Under the lowest cluster, a slab atom over 4.5 Å away moved by 0.5 Å, so its energy may include a change of the surface itself.", "On the learned potentials, bonds of the slab parted under 59% of the clusters of four that were let down on it. Such structures are many, so a lower one may well have been missed, for the lone adatom too."]}, "run_times": ["relaxations with a learned potential, and not DFT, 2 runs (63 atoms): 7 s each on one shared H100.", "search for a cluster's structures on the learned potential PET-MAD-S v1.6.0 (63 atoms): 898 s on 8 vCPUs (AMD EPYC).", "search for a cluster's structures on the learned potential PET-OMat-S v1.0.0 (63 atoms): 576 s on 8 vCPUs (AMD EPYC).", "r²SCAN+rVV10 points of a first look at a cluster, in the DFT code, 4 runs (63 atoms): 239 to 266 s each on 8 vCPUs (AMD EPYC, AMD EPYC 9755).", "r²SCAN+rVV10 points of a first look at a cluster (first steps chosen on PET-MAD-S v1.6.0, corrected to them), in the DFT code (63 atoms): 277 s on 8 vCPUs (AMD EPYC).", "r²SCAN+rVV10 points of a first look at a cluster (first steps chosen on PET-OMat-S v1.0.0, corrected to them), in the DFT code, 3 runs (63 atoms): 227 to 278 s each on 8 vCPUs (AMD EPYC, AMD EPYC 9755).", "r²SCAN+rVV10 points that relax a cluster (first steps chosen on PET-OMat-S v1.0.0, corrected to them), in the DFT code, 3 runs (63 atoms): 214 to 2,268 s each on 8 vCPUs (AMD EPYC, Intel Xeon).", "r²SCAN+rVV10 points that relax a cluster (first steps chosen on PET-MAD-S v1.6.0, corrected to them), in the DFT code (63 atoms): 327 s on 8 vCPUs (Intel Xeon).", "r²SCAN+rVV10 points that relax a cluster, with the search for lower states (first steps chosen on PET-OMat-S v1.0.0, corrected to them), in the DFT code (63 atoms): 368 s on 16 vCPUs (AMD EPYC).", "PBEsol points that relax a cluster, with the search for lower states (first steps chosen on PET-OMat-S v1.0.0, corrected to them), in the DFT code (63 atoms): 478 s on 16 vCPUs (Intel Xeon).", "rev-vdW-DF2 points that relax a cluster, with the search for lower states (first steps chosen on PET-OMat-S v1.0.0, corrected to them), in the DFT code (63 atoms): 444 s on 16 vCPUs (AMD EPYC).", "r²SCAN+rVV10 single points of a cluster lifted off its slab, with the search for lower states, in the DFT code (3 atoms): 670 s on 8 vCPUs (Intel Xeon)."]}